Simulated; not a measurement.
{"material": "Amm2 BaTiO₃(100) on F-43m HoNiSb(100)", "family": "junctions of semiconductors and insulators", "design": {"substrate": "HoNiSb", "film": "BaTiO3 Amm2", "fit": 1}, "method": "One abrupt interface between two stoichiometric slabs in vacuum, at 0 K, with the film strained to the substrate. Indices are on the axes of each space group's standard setting. Each crystal was relaxed beforehand in r²SCAN+rVV10 in VASP. The learned potential PET-MAD ranked its faces and endings, and with D3 chose the arrangement, and but for magnetic metals and some other magnets set the film's thinning and inner displacements and each slab's far face, which DFT holds as they are. r²SCAN+rVV10 in our DFT code (PAW, 480 eV, dipole correction) relaxed up to 6 Å on each side of the interface, and the same atoms of each slab alone, for up to three pairs of endings. The values are those of the pair with the highest work of separation less the cost of its two cuts, which is the potential's less what the bare slabs gain in DFT. Band edges are those of the unstrained bulk crystals in HSE06, plus any spin–orbit shift from r²SCAN in VASP, lined up by the atoms' potentials in each slab's middle, and followed to the interface along any field there.", "check_against_measurements": {"summary": "The valence offsets were compared with published measurements on 103 pairs, whatever face was measured, and the conduction offsets on 40, many of them derived from measured gaps. They were 0.91 and 0.93 eV off (root mean square). Half of the valence offsets were within 0.38 eV, but 19 missed by over 1 eV, and the worst by 3.9 eV. Sorted afterwards, those with a face that is said to be made neutral by a partly filled plane, or with a warning of a field, did no better than predicting no change, and those with a gap of over 6 eV were about 1.2 eV off. The work and the dipole are unchecked. About a fifth of the library was added after this comparison: most of its magnets, ordered alloys and semimetals, every crystal of over 24 atoms, and those with Pr, Nd or a noble gas.", "properties": {"valence offset": {"bar": "missed, with a mean error in a change of 0.92 eV, against a bar of 0.35 and 1.76 for predicting no change", "least_change_taken_as_resolved": "0.95 eV"}, "conduction offset": {"bar": "missed, with a mean error in a change of 0.70 eV, against a bar of 0.35 and 1.42 for predicting no change", "least_change_taken_as_resolved": "0.95 eV"}}}, "known_limit": "Where our DFT code holds a lanthanide's 4f shell in the core, it uses pslibrary's PAW files with an added f projector. That projector was set by agreement with VASP, so a repeat in VASP isn't wholly independent.", "warnings": ["The 4f electrons of Ho are held in the core, as for a trivalent atom, by pslibrary's PAW files with an added f projector that was set by agreement with VASP.", "Nothing tests how far the two crystals would react in time, or whether this interface could be grown. Other faces, endings or oxygen contents can give very different values."], "caution": "Some of these results are doubtful; see the notes after them.", "substrate": {"formula": "HoNiSb", "space_group": "F-43m", "lattice_lengths_A": [6.273, 6.273, 6.273], "face": "(100)", "cells_in_the_ending": 2, "outer_planes_before_relaxing": "Ni, Ho₂Sb₂ at 1.6 Å", "on_the_relaxed_bare_face": "each element's outermost atom lies at a depth of 0.0 Å for Ni, 1.1 Å for Sb and 1.1 Å for Ho", "hse06_gap_eV": 0.41, "r2scan_rvv10_gap_without_spin_orbit_coupling_eV": 0.39, "spin_orbit_coupling_included": true, "bare_ionisation_energy_eV": 3.88, "bare_electron_affinity_eV": 3.47}, "film": {"formula": "BaTiO3", "space_group": "Amm2", "lattice_lengths_A": [3.972, 5.668, 5.683], "face": "(100)", "cells_in_the_ending": 1, "outer_planes_before_relaxing": "TiO₂, BaO at 2.0 Å", "on_the_relaxed_bare_face": "each element's outermost atom lies at a depth of 0.0 Å for O, 0.1 Å for Ti and 1.9 Å for Ba", "note": "The lattice lengths are the unstrained crystal's, and the bare levels the strained film's.", "hse06_gap_eV": 3.52, "r2scan_rvv10_gap_without_spin_orbit_coupling_eV": 2.44, "spin_orbit_coupling_included": true, "bare_ionisation_energy_eV": 7.57, "bare_electron_affinity_eV": 4.06}, "fit": "5 cells of BaTiO₃(100) on 4 of HoNiSb(100), with [031] along [01-1], in 78.7 Å² and 221 atoms; the film is strained by −1.0% and −1.3% in the plane and +1.0% along its normal", "values": {"valence_offset_eV": -3.43, "conduction_offset_eV": -0.33, "work_of_separation_J_per_m2": 1.69, "shortest_distance_across_A": 1.8, "interface_dipole_eV": 0.26, "alignment": "staggered (type II), with the lower conduction edge in BaTiO₃ and the higher valence edge in HoNiSb"}, "standard_errors": {"valence_offset_eV": 0.2, "conduction_offset_eV": 0.2, "interface_dipole_eV": 0.2}, "definitions": {"valence_offset_eV": "The film's valence edge less the substrate's.", "conduction_offset_eV": "The film's conduction edge less the substrate's.", "work_of_separation_J_per_m2": "The energy to part the interface into two relaxed slabs, with the film still strained.", "shortest_distance_across_A": "The shortest distance between an atom of the substrate and one of the film.", "interface_dipole_eV": "How far joining raises the film's levels against the substrate's, from where a common vacuum level puts them.", "standard_errors": "Rough allowances for tied endings, a field in a slab, charge in r²SCAN's bands or a semimetal's gap on the k-mesh. They aren't statistical, and leave out the method's own error."}, "search": ["the learned potential PET-MAD, with D3's dispersion, relaxed 32 placings of 2 pairs of endings, and has a work of separation of 1.65 J/m² for this one", "HoNiSb(100) is made neutral by a partly filled outer plane, and ends, before relaxing and in 2 cells of its face, in Ni, Ho₂Sb₂ at 1.6 Å", "BaTiO₃ ends, before relaxing and in one cell of its face, in TiO₂, BaO at 2.0 Å", "the potential has no spin, and was given Y in place of Ho"], "other_endings": ["in the same DFT with BaTiO₃ ending in BaO, TiO₂ at 2.0 Å, which ranks 0.95 J/m² behind: valence offset −2.38 eV, conduction offset +0.72 eV, dipole −2.35 eV and work of separation 0.75 J/m², with a bare ionisation energy of 3.91 eV for BaTiO₃ and O–Ni nearest across (its joined cell's furthest atom, of Ni, moved 0.55 Å; less sure, for a field in a slab and states deep in a bare slab's gap)"], "bonding": "shortest distance across 1.80 Å (O–Ni, the film's atom first); contacts within 1.17 times their covalent radii and 0.7 Å of both atoms' shortest: O–Ni 2.5 per nm² at 1.80–1.85 Å, O–Ho 5.1 per nm² at 2.25–2.34 Å, Ti–Sb 2.5 per nm² at 3.12–3.14 Å", "structure": {"cell_A": [[0.0, 8.871, 0.0], [-8.871, 0.0, 0.0], [0.0, 0.0, 57.6]], "symbols": "Ni Ho Sb Ho Sb Ni Ni Ho Sb Ho Sb Ni Ni Ho Sb Ho Sb Ni Ni Ho Sb Ho Sb Ni Ni Ho Sb Ho Sb Ni Ni Ho Sb Ho Sb Ni Ni Ho Sb Ho Sb Ni Ni Ho Sb Ho Sb Ni Ni Ho Sb Ho Sb Ni Ni Ho Sb Ho Sb Ni Ni Ho Sb Ho Sb Ni Ni Ho Sb Ho Sb Ni Ni Ho Sb Ho Sb Ni Ni Ho Sb Ho Sb Ni Ni Ho Sb Ho Sb Ni Ni Ho Sb Ho Sb Ni Ba O Ti O O Ba O Ti O O Ba O Ti O O Ba O Ti O O Ba O Ti O O Ba O Ti O O Ba O Ti O O Ba O Ti O O Ba O Ti O O Ba O Ti O O Ba O Ti O O Ba O Ti O O Ba O Ti O O Ba O Ti O O Ba O Ti O O Ba O Ti O O Ba O Ti O O Ba O Ti O O Ba O Ti O O Ba O Ti O O Ba O Ti O O Ba O Ti O O Ba O Ti O O Ba O Ti O O Ba O Ti O O", "substrate_atoms": 96, "positions_from_the_learned_potential_A": [[-8.87, 6.66, 6.74], [-2.3, 6.66, 7.94], [-0.0, 4.45, 7.9], [-2.13, 2.22, 7.94], [-0.0, 8.86, 7.9], [-2.22, 4.44, 9.52], [-6.65, 4.44, 9.52], [-4.44, 4.43, 11.09], [-2.21, 2.22, 11.08], [-0.0, 4.44, 11.09], [-2.23, 6.65, 11.08], [-0.0, 6.65, 12.66], [0.0, 2.22, 12.66], [-6.65, 2.22, 14.23], [-0.0, 4.44, 14.23], [-2.22, 2.22, 14.23], [-8.87, 0.0, 14.23], [-2.22, 4.44, 15.8], [-6.65, 4.44, 15.8], [-0.0, 0.0, 17.37], [-2.22, 2.22, 17.37], [0.0, 4.44, 17.37], [-6.65, 2.22, 17.37], [-0.0, 6.65, 18.94], [0.0, 2.22, 18.94], [-2.22, 6.65, 20.51], [-8.87, 4.44, 20.51], [-2.22, 2.22, 20.51], [-4.44, 4.44, 20.51], [-2.22, 4.44, 22.07], [-6.65, 4.44, 22.07], [-0.0, 0.0, 23.64], [-2.22, 2.22, 23.64], [0.0, 4.44, 23.64], [-6.65, 2.22, 23.64], [-8.87, 6.65, 25.21], [-8.87, 2.22, 25.21], [-6.66, 2.21, 26.75], [-8.86, 4.46, 26.86], [-6.65, 6.65, 26.76], [-0.02, 8.85, 26.85], [-2.21, 4.46, 28.4], [-6.63, 4.43, 28.38], [-8.8, 8.64, 30.27], [-2.08, 2.18, 29.78], [-0.09, 4.66, 30.29], [-2.36, 6.75, 29.85], [-0.02, 2.22, 31.22], [-4.43, 2.22, 6.74], [-6.74, 2.22, 7.94], [-4.44, 0.01, 7.9], [-6.57, 6.66, 7.94], [-4.44, 4.43, 7.9], [-6.65, 0.0, 9.52], [-2.22, 0.0, 9.52], [-0.0, 8.87, 11.09], [-6.65, 6.65, 11.08], [-4.44, 0.01, 11.09], [-6.66, 2.22, 11.08], [-4.44, 2.22, 12.66], [-4.44, 6.65, 12.66], [-2.22, 6.65, 14.23], [-4.44, 0.0, 14.23], [-6.65, 6.65, 14.23], [-4.44, 4.44, 14.23], [-6.65, 0.0, 15.8], [-2.22, 0.0, 15.8], [-4.44, 4.44, 17.37], [-6.65, 6.65, 17.37], [-4.44, 0.0, 17.37], [-2.22, 6.65, 17.37], [-4.44, 2.22, 18.94], [-4.44, 6.65, 18.94], [-6.65, 2.22, 20.51], [-4.44, 0.0, 20.51], [-6.65, 6.65, 20.51], [-8.87, 0.0, 20.51], [-6.65, 0.0, 22.07], [-2.22, 0.0, 22.07], [-4.44, 4.44, 23.64], [-6.65, 6.65, 23.64], [-4.44, 0.0, 23.64], [-2.22, 6.65, 23.64], [-4.44, 2.22, 25.21], [-4.44, 6.65, 25.21], [-2.23, 6.66, 26.76], [-4.44, 0.02, 26.86], [-2.21, 2.23, 26.75], [-4.44, 4.42, 26.86], [-6.67, 8.85, 28.39], [-2.25, 0.0, 28.38], [-4.26, 4.18, 30.27], [-6.53, 6.55, 29.85], [-4.64, 0.25, 30.26], [-6.82, 2.25, 29.77], [-4.43, 6.66, 31.28], [-4.49, 2.24, 50.82], [-1.8, 3.13, 50.86], [-1.85, 3.12, 48.95], [-3.57, 4.02, 48.94], [-2.69, 1.36, 48.94], [-4.5, 2.23, 46.89], [-1.79, 3.14, 46.9], [-1.92, 3.09, 44.91], [-3.53, 4.02, 44.91], [-2.66, 1.4, 44.91], [-4.51, 2.23, 42.9], [-1.79, 3.14, 42.91], [-1.92, 3.09, 40.9], [-3.53, 4.02, 40.9], [-2.66, 1.4, 40.9], [-4.51, 2.23, 38.89], [-1.79, 3.14, 38.89], [-1.88, 3.11, 36.95], [-3.54, 4.0, 36.91], [-2.65, 1.39, 36.87], [-4.47, 2.25, 34.9], [-1.86, 3.2, 34.76], [-1.96, 2.98, 32.81], [-3.56, 3.99, 32.5], [-2.72, 1.3, 32.93], [-0.94, 0.46, 50.82], [-7.12, 1.36, 50.86], [-7.17, 1.35, 48.95], [-0.02, 2.24, 48.94], [-8.01, 8.46, 48.94], [-0.95, 0.46, 46.89], [-7.12, 1.36, 46.9], [-7.24, 1.31, 44.91], [-8.85, 2.25, 44.91], [-7.98, 8.5, 44.91], [-0.96, 0.45, 42.9], [-7.11, 1.36, 42.91], [-7.24, 1.31, 40.9], [-8.85, 2.25, 40.9], [-7.98, 8.5, 40.9], [-0.96, 0.45, 38.89], [-7.11, 1.36, 38.89], [-7.17, 1.34, 36.95], [-8.86, 2.24, 36.86], [-7.99, 8.48, 36.88], [-0.86, 0.51, 34.89], [-7.05, 1.29, 34.76], [-6.94, 1.52, 32.81], [-0.0, 2.23, 33.02], [-8.2, 8.29, 32.41], [-6.26, 7.56, 50.82], [-3.57, 8.46, 50.86], [-3.62, 8.44, 48.95], [-5.34, 0.47, 48.94], [-4.46, 6.69, 48.94], [-6.27, 7.55, 46.89], [-3.57, 8.46, 46.9], [-3.69, 8.41, 44.91], [-5.3, 0.47, 44.91], [-4.44, 6.72, 44.91], [-6.28, 7.55, 42.9], [-3.56, 8.46, 42.91], [-3.69, 8.41, 40.9], [-5.3, 0.47, 40.9], [-4.44, 6.72, 40.9], [-6.28, 7.55, 38.89], [-3.56, 8.46, 38.89], [-3.65, 8.42, 36.96], [-5.33, 0.48, 36.91], [-4.44, 6.7, 36.89], [-6.27, 7.62, 34.9], [-3.64, 8.49, 34.94], [-3.45, 8.38, 33.09], [-5.31, 0.47, 32.51], [-4.47, 6.68, 33.12], [-2.71, 5.79, 50.82], [-0.02, 6.68, 50.86], [-0.07, 6.67, 48.95], [-1.79, 7.56, 48.94], [-0.91, 4.91, 48.94], [-2.73, 5.78, 46.89], [-0.02, 6.68, 46.9], [-0.14, 6.64, 44.91], [-1.75, 7.57, 44.91], [-0.89, 4.95, 44.91], [-2.74, 5.78, 42.9], [-0.01, 6.69, 42.91], [-0.14, 6.64, 40.9], [-1.75, 7.57, 40.9], [-0.89, 4.95, 40.9], [-2.74, 5.78, 38.89], [-0.01, 6.69, 38.89], [-0.11, 6.66, 36.96], [-1.78, 7.56, 36.88], [-0.89, 4.93, 36.89], [-2.7, 5.73, 34.91], [-0.03, 6.68, 34.86], [-0.08, 6.68, 33.0], [-1.84, 7.55, 33.08], [-0.73, 5.01, 32.43], [-8.04, 4.01, 50.82], [-5.35, 4.91, 50.86], [-5.4, 4.9, 48.95], [-7.12, 5.79, 48.94], [-6.23, 3.14, 48.94], [-8.05, 4.01, 46.89], [-5.34, 4.91, 46.9], [-5.46, 4.86, 44.91], [-7.07, 5.8, 44.91], [-6.21, 3.17, 44.91], [-8.06, 4.0, 42.9], [-5.34, 4.91, 42.91], [-5.46, 4.86, 40.9], [-7.07, 5.8, 40.9], [-6.21, 3.17, 40.9], [-8.06, 4.0, 38.89], [-5.34, 4.91, 38.89], [-5.44, 4.89, 36.95], [-7.1, 5.79, 36.88], [-6.23, 3.14, 36.88], [-8.08, 3.97, 34.89], [-5.28, 4.87, 34.94], [-5.52, 5.01, 33.08], [-7.12, 5.79, 33.08], [-6.18, 3.19, 32.92]], "relaxed_positions_A": [[-8.87, 6.66, 6.74], [-2.3, 6.66, 7.94], [-0.0, 4.45, 7.9], [-2.13, 2.22, 7.94], [-0.0, 8.86, 7.9], [-2.22, 4.44, 9.52], [-6.65, 4.44, 9.52], [-4.44, 4.43, 11.09], [-2.21, 2.22, 11.08], [-0.0, 4.44, 11.09], [-2.23, 6.65, 11.08], [0.0, 6.65, 12.66], [0.0, 2.22, 12.66], [-6.65, 2.22, 14.23], [0.0, 4.44, 14.23], [-2.22, 2.22, 14.23], [-8.87, 0.0, 14.23], [-2.22, 4.44, 15.8], [-6.65, 4.44, 15.8], [0.0, 0.0, 17.37], [-2.22, 2.22, 17.37], [0.0, 4.44, 17.37], [-6.65, 2.22, 17.37], [0.0, 6.65, 18.94], [0.0, 2.22, 18.94], [-2.22, 6.65, 20.51], [-8.87, 4.44, 20.51], [-2.22, 2.22, 20.51], [-4.44, 4.44, 20.51], [-2.22, 4.44, 22.07], [-6.65, 4.44, 22.07], [0.0, 0.0, 23.64], [-2.22, 2.22, 23.64], [0.0, 4.44, 23.64], [-6.65, 2.22, 23.64], [-8.87, 6.65, 25.21], [-8.87, 2.22, 25.21], [-6.66, 2.2, 26.73], [-8.87, 4.46, 26.85], [-6.65, 6.65, 26.74], [-0.01, 8.85, 26.84], [-2.23, 4.47, 28.38], [-6.66, 4.43, 28.36], [-8.76, 8.66, 30.24], [-2.08, 2.19, 29.74], [-0.14, 4.66, 30.25], [-2.37, 6.78, 29.81], [-0.02, 2.22, 31.17], [-4.43, 2.22, 6.74], [-6.74, 2.22, 7.94], [-4.44, 0.01, 7.9], [-6.57, 6.66, 7.94], [-4.44, 4.43, 7.9], [-6.65, 0.0, 9.52], [-2.22, 0.0, 9.52], [-0.0, 8.87, 11.09], [-6.65, 6.65, 11.08], [-4.44, 0.01, 11.09], [-6.66, 2.22, 11.08], [-4.44, 2.22, 12.66], [-4.44, 6.65, 12.66], [-2.22, 6.65, 14.23], [-4.44, 0.0, 14.23], [-6.65, 6.65, 14.23], [-4.44, 4.44, 14.23], [-6.65, 0.0, 15.8], [-2.22, 0.0, 15.8], [-4.44, 4.44, 17.37], [-6.65, 6.65, 17.37], [-4.44, 0.0, 17.37], [-2.22, 6.65, 17.37], [-4.44, 2.22, 18.94], [-4.44, 6.65, 18.94], [-6.65, 2.22, 20.51], [-4.44, 0.0, 20.51], [-6.65, 6.65, 20.51], [-8.87, 0.0, 20.51], [-6.65, 0.0, 22.07], [-2.22, 0.0, 22.07], [-4.44, 4.44, 23.64], [-6.65, 6.65, 23.64], [-4.44, 0.0, 23.64], [-2.22, 6.65, 23.64], [-4.44, 2.22, 25.21], [-4.44, 6.65, 25.21], [-2.23, 6.66, 26.74], [-4.43, 0.01, 26.85], [-2.21, 2.24, 26.73], [-4.44, 4.42, 26.85], [-6.66, 8.85, 28.38], [-2.23, 0.01, 28.36], [-4.26, 4.19, 30.23], [-6.53, 6.53, 29.81], [-4.64, 0.25, 30.22], [-6.82, 2.26, 29.75], [-4.44, 6.66, 31.22], [-4.48, 2.23, 50.77], [-1.79, 3.13, 50.81], [-1.84, 3.12, 48.9], [-3.56, 4.01, 48.89], [-2.67, 1.36, 48.89], [-4.49, 2.23, 46.84], [-1.78, 3.13, 46.85], [-1.9, 3.08, 44.86], [-3.52, 4.02, 44.86], [-2.65, 1.4, 44.86], [-4.5, 2.22, 42.85], [-1.78, 3.13, 42.85], [-1.9, 3.08, 40.84], [-3.52, 4.02, 40.85], [-2.65, 1.4, 40.85], [-4.5, 2.22, 38.84], [-1.78, 3.13, 38.84], [-1.87, 3.1, 36.87], [-3.54, 4.0, 36.86], [-2.64, 1.38, 36.82], [-4.47, 2.24, 34.83], [-1.86, 3.21, 34.72], [-1.95, 3.0, 32.77], [-3.61, 4.01, 32.45], [-2.69, 1.31, 32.89], [-0.93, 0.46, 50.77], [-7.11, 1.36, 50.81], [-7.16, 1.34, 48.9], [-0.01, 2.24, 48.89], [-8.0, 8.46, 48.89], [-0.94, 0.45, 46.84], [-7.1, 1.36, 46.85], [-7.23, 1.31, 44.86], [-8.84, 2.25, 44.86], [-7.97, 8.49, 44.86], [-0.95, 0.45, 42.85], [-7.1, 1.36, 42.85], [-7.23, 1.31, 40.84], [-8.84, 2.25, 40.85], [-7.97, 8.49, 40.85], [-0.95, 0.45, 38.84], [-7.1, 1.36, 38.84], [-7.16, 1.34, 36.88], [-8.86, 2.24, 36.8], [-7.99, 8.46, 36.83], [-0.85, 0.49, 34.81], [-7.04, 1.27, 34.72], [-6.96, 1.49, 32.77], [-0.01, 2.23, 32.97], [-8.16, 8.37, 32.38], [-6.25, 7.56, 50.77], [-3.56, 8.45, 50.81], [-3.61, 8.44, 48.9], [-5.33, 0.46, 48.89], [-4.45, 6.68, 48.89], [-6.26, 7.55, 46.84], [-3.56, 8.46, 46.85], [-3.68, 8.41, 44.86], [-5.29, 0.47, 44.86], [-4.43, 6.72, 44.86], [-6.27, 7.55, 42.85], [-3.55, 8.46, 42.85], [-3.68, 8.41, 40.84], [-5.29, 0.47, 40.85], [-4.43, 6.72, 40.85], [-6.27, 7.55, 38.84], [-3.55, 8.46, 38.84], [-3.63, 8.42, 36.88], [-5.32, 0.47, 36.86], [-4.44, 6.69, 36.85], [-6.26, 7.6, 34.83], [-3.63, 8.48, 34.89], [-3.45, 8.39, 33.03], [-5.28, 0.45, 32.46], [-4.46, 6.67, 33.07], [-2.7, 5.78, 50.77], [-0.01, 6.68, 50.81], [-0.06, 6.67, 48.9], [-1.78, 7.56, 48.89], [-0.9, 4.91, 48.89], [-2.72, 5.78, 46.84], [-0.01, 6.68, 46.85], [-0.13, 6.63, 44.86], [-1.74, 7.57, 44.86], [-0.88, 4.94, 44.86], [-2.73, 5.77, 42.85], [-0.0, 6.68, 42.85], [-0.13, 6.63, 40.84], [-1.74, 7.57, 40.85], [-0.88, 4.94, 40.85], [-2.73, 5.77, 38.84], [-0.0, 6.68, 38.84], [-0.08, 6.66, 36.89], [-1.77, 7.56, 36.83], [-0.88, 4.93, 36.83], [-2.68, 5.74, 34.84], [-0.02, 6.68, 34.77], [-0.04, 6.68, 32.89], [-1.82, 7.55, 32.99], [-0.76, 4.95, 32.39], [-8.03, 4.01, 50.77], [-5.34, 4.9, 50.81], [-5.39, 4.89, 48.9], [-7.11, 5.79, 48.89], [-6.22, 3.14, 48.89], [-8.04, 4.0, 46.84], [-5.33, 4.91, 46.85], [-5.45, 4.86, 44.86], [-7.06, 5.79, 44.86], [-6.2, 3.17, 44.86], [-8.05, 4.0, 42.85], [-5.32, 4.91, 42.85], [-5.45, 4.86, 40.84], [-7.06, 5.79, 40.85], [-6.2, 3.17, 40.85], [-8.05, 4.0, 38.84], [-5.32, 4.91, 38.84], [-5.41, 4.89, 36.88], [-7.09, 5.79, 36.82], [-6.23, 3.13, 36.83], [-8.08, 3.98, 34.81], [-5.28, 4.87, 34.89], [-5.49, 4.98, 33.02], [-7.1, 5.78, 32.99], [-6.21, 3.16, 32.88]], "largest_force_eV_per_A": 0.056}, "notes_on_the_results": {"warnings": ["The slab of HoNiSb carries a field, by which its levels are put 0.20 eV higher at the interface than in its middle. The values are less sure for that.", "HoNiSb's bare levels, and so the dipole, are those of its partly filled plane, and may be far from a real surface's. So may the line-up, where the crystals hardly bond.", "The slab of BaTiO₃ carries a field, by which its levels are put 0.29 eV lower at the interface than in its middle. The values are less sure for that.", "Alone, the slab of BaTiO₃ has states deep in its gap, as a face that isn't fully reconstructed does. Its bare levels, the dipole and the work may therefore be far from a real surface's, and so may the line-up where the crystals hardly bond.", "In r²SCAN's narrower gaps the two crystals' bands overlap, so charge that passes between them may make the offsets too small."]}, "run_times": ["structure search with the learned potential PET-MAD and D3 (221 atoms): 809 s on 16 vCPUs (AMD EPYC).", "r²SCAN+rVV10 potentials and edges of a bulk crystal in our DFT code, 2 runs (3 to 5 atoms): 6 to 17 s each on 16 vCPUs (AMD EPYC, Intel Xeon).", "HSE06 band edges of a bulk crystal in our DFT code (3 atoms): 23 s on 16 vCPUs (AMD EPYC).", "HSE06 band edges of a bulk crystal in our DFT code (5 atoms): 19 s on 16 vCPUs (Intel Xeon).", "r²SCAN+rVV10 relaxation of a slab in our DFT code, 5 runs (96 to 221 atoms): 78 to 1,546 s each on 16 vCPUs (AMD EPYC, Intel Xeon).", "r²SCAN+rVV10 single point of a slab in our DFT code, 2 runs (221 atoms): 445 to 530 s each on 60 vCPUs (AMD EPYC).", "r²SCAN+rVV10 single point of a slab in our DFT code, 3 runs (96 to 125 atoms): 101 to 261 s each on 16 vCPUs (AMD EPYC)."]}